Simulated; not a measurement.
{"formula": "Rb4IrSbCl12", "space_group": "P4/mmm", "property": "plasma frequency and Fermi velocity", "method": {"name": "r²SCAN+rVV10", "program": "The DFT code and BoltzTraP2 26.3.1", "known_error": "In our tests on 28 metals, its plasma frequencies missed the measured ones by 13% in the median and were mostly too high, most of all in the magnets Fe and FeSn, at 1.7 and 2.6 times the measured."}, "notes": ["BoltzTraP2 interpolated the bands from 126 irreducible k-points. The sums over the Fermi surface are at 300 K, without spin–orbit coupling. The plasma frequency is Drude's, unscreened. All electrons are taken to have one mean free path λ, which isn't calculated. Correlations that make electrons heavier are left out.", "These are the figures of the magnetic order that is given, and can change much with that order.", "The remaining notes are on the crystal's structure and ground state.", "Without a U, r²SCAN+rVV10 can turn an insulating oxide or halide with moments into a metal.", "r²SCAN+rVV10 can give a metal moments that are too large, or that the real one lacks, and can choose the wrong order."], "caution": "The crystal's structure or ground state is in some doubt; see the notes after the results.", "structure": {"cell": {"a": 6.96, "c": 10.012}, "sites": [["Rb", "4i", 0, 0.5, 0.229], ["Ir", "1a", 0, 0, 0], ["Sb", "1d", 0.5, 0.5, 0.5], ["Cl", "2g", 0, 0, 0.2356], ["Cl", "2h", 0.5, 0.5, 0.2572], ["Cl", "4j", 0.2386, 0.2386, 0], ["Cl", "4k", 0.2539, 0.2539, 0.5]], "relaxed_in": "r²SCAN+rVV10", "starting_structure": "a guess, made by putting other elements into another crystal's structure, and relaxing or resizing it with learned potentials"}, "values": {"plasma_frequency_eV": 0.8, "rms_fermi_velocity_1e5_m_per_s": 1.76, "resistivity_times_mean_free_path_1e-16_ohm_m2": 136, "lowest_plasma_frequency_eV": 0.38, "highest_plasma_frequency_eV": 0.95, "resistivity_times_mean_free_path_along_best_axis_1e-16_ohm_m2": 97.6, "resistivity_times_mean_free_path_along_worst_axis_1e-16_ohm_m2": 671, "spin_polarisation_of_current_percent": -34}, "ground_state": {"method": "r²SCAN+rVV10", "program": "dft", "energy_above_hull_meV_per_atom": 0, "magnetic_order": "ferromagnetic"}, "notes_on_the_results": {"notes": ["The plasma frequency is 0.95 eV in the ab plane and 0.38 along c, with a root mean square of 0.80.", "The resistivity times λ is 97.6 × 10⁻¹⁶ Ω m² in the ab plane and 671 along c, with a harmonic mean of 136.", "The mean plasma frequency is 0.46 eV for the majority spin and 0.66 eV for the minority spin, which add in squares. In these sums the two spins have 0.06 and 0.16 states per eV and atom, with root-mean-square velocities of 1.98 and 1.67 × 10⁵ m/s. With one relaxation time, the current's spin polarisation is 34%, in favour of the minority spin.", "The remaining notes are on the crystal's structure and ground state.", "The ground state's Fermi level lies about 0.5 eV below a gap of about 1.8 eV, with 2 holes between them for every 18 atoms.", "Spin–orbit coupling takes the ground state's density of states at the Fermi level from 0.23 to 0.37 per eV per atom. The coupling's change in the states at the Fermi level is only rough, above all near a band's edge, since its tetrahedra aren't corrected for the bands' curvature.", "The moments vanish in a run with spin–orbit coupling, so the magnetic order that is given may exist only without it."]}, "run_times": {"this_property": ["r²SCAN+rVV10 single point with band energies, 5 runs (18 atoms, 490 k-points, spin-polarised): from 52 s (bands at 24 k-points) to 2.0 min (bands at 320 k-points) on 16 vCPUs (Intel Xeon), summing to 7.6 min.", "BoltzTraP2, band interpolation and Boltzmann transport, 3 runs (18 atoms, 8 bands): from 2 s (24 irreducible k-points) to 2 s (126 irreducible k-points) on 4 vCPUs (AMD EPYC), summing to 6 s.", "Together these used 2.0 vCPU-hours."]}}